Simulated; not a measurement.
{"formula": "CoNi2Pt6", "space_group": "Fmmm", "property": "plasma frequency and Fermi velocity", "method": {"name": "r²SCAN", "program": "The DFT code and BoltzTraP2 26.3.1", "known_error": "In our tests on 28 metals, its plasma frequencies missed the measured ones by 13% in the median and were mostly too high, most of all in the magnets Fe and FeSn, at 1.7 and 2.6 times the measured."}, "notes": ["BoltzTraP2 interpolated the bands from 5040 irreducible k-points. The sums over the Fermi surface are at 300 K, without spin–orbit coupling. The plasma frequency is Drude's, unscreened. All electrons are taken to have one mean free path λ, which isn't calculated. Correlations that make electrons heavier are left out.", "These are the figures of the magnetic order that is given, and can change much with that order.", "The remaining notes are on the crystal's structure and ground state.", "r²SCAN can give a metal moments that are too large, or that the real one lacks, and can choose the wrong order."], "values": {"plasma_frequency_eV": 6.61, "rms_fermi_velocity_1e5_m_per_s": 5.43, "resistivity_times_mean_free_path_1e-16_ohm_m2": 7.4, "lowest_plasma_frequency_eV": 5.88, "highest_plasma_frequency_eV": 6.99, "resistivity_times_mean_free_path_along_best_axis_1e-16_ohm_m2": 6.64, "resistivity_times_mean_free_path_along_worst_axis_1e-16_ohm_m2": 9.11, "spin_polarisation_of_current_percent": 35}, "structure": {"cell": {"a": 3.864, "b": 11.199, "c": 11.593}, "sites": [["Co", "4a", 0, 0, 0], ["Ni", "8i", 0, 0, 0.3351], ["Pt", "8h", 0, 0.3426, 0], ["Pt", "16m", 0, 0.1568, 0.1669]], "relaxed_in": "r²SCAN", "starting_structure": "a guess, made by putting other elements into another crystal's structure, and relaxing or resizing it with learned potentials"}, "ground_state": {"method": "r²SCAN", "program": "dft", "energy_above_hull_meV_per_atom": 0, "magnetic_order": "ferromagnetic"}, "notes_on_the_results": {"notes": ["The plasma frequency is 6.99 eV along a, 6.91 along c and 5.88 along b, with a root mean square of 6.61.", "The resistivity times λ is 6.64 × 10⁻¹⁶ Ω m² along a, 6.90 along c and 9.11 along b, with a harmonic mean of 7.40.", "The mean plasma frequency is 5.43 eV for the majority spin and 3.77 eV for the minority spin, which add in squares. In these sums the two spins have 0.18 and 0.61 states per eV and atom, with root-mean-square velocities of 9.34 and 3.52 × 10⁵ m/s. With one relaxation time, the current's spin polarisation is 35%, in favour of the majority spin."]}, "run_times": {"this_property": ["r²SCAN single point with band energies, 23 runs (9 atoms, 1,296 k-points, spin-polarised): from 32 s (bands at 121 k-points) to 55 s (bands at 459 k-points) on 16 vCPUs (AMD EPYC), summing to 16 min.", "BoltzTraP2, band interpolation and Boltzmann transport, 4 runs (9 atoms, 16 bands): from 46 s (121 irreducible k-points) to 63 s (1,781 irreducible k-points) on 4 vCPUs (AMD EPYC), summing to 3.5 min.", "BoltzTraP2, band interpolation and Boltzmann transport (9 atoms, 16 bands, 5,040 irreducible k-points): 2.2 min on 32 vCPUs (AMD EPYC).", "Together these used 5.6 vCPU-hours."]}}